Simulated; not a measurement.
{"material": "I4/mmm TaNi₂(112) on P-4m2 HgCdTe₂(001) [zincblende (100)]", "family": "metals on semiconductors and insulators", "design": {"substrate": "HgCdTe2", "film": "TaNi2", "fit": 1}, "method": "One abrupt interface between two stoichiometric slabs in vacuum, at 0 K, with the film strained to the substrate. Indices are on the axes of each space group's standard setting. Each crystal was relaxed beforehand in r²SCAN+rVV10 in VASP. The learned potential PET-MAD ranked its faces and endings, and with D3 chose the arrangement, and but for magnetic metals and some other magnets set the film's thinning and inner displacements and each slab's far face, which DFT holds as they are. r²SCAN+rVV10 in our DFT code (PAW, 480 eV, dipole correction) relaxed up to 6 Å on each side of the interface, and the same atoms of each slab alone, for up to three pairs of endings. The values are those of the pair with the highest work of separation less the cost of its two cuts, which is the potential's less what the bare slabs gain in DFT. Band edges are those of the unstrained bulk crystals in HSE06, plus any spin–orbit shift from r²SCAN in VASP, lined up by the atoms' potentials in each slab's middle, and followed to the interface along any field there.", "check_against_measurements": {"summary": "The barriers were compared with published measurements on 249 pairs, whatever face was measured and with a pair's two barriers related by its measured gap, and were 0.45 eV off for electrons and 0.53 for holes (root mean square), with the largest misses on wide gaps. Their differences between two substrates under one metal beat predicting none, though for electrons only narrowly without the gaps of over 5 eV, but those between two metals on one substrate didn't: they were 0.44 eV off against 0.38, though 70% of those measured at 0.2 eV or more had the right sign. The works were compared with those of 62 pairs, mostly from liquid drops on ceramics or glass and then raised by 28% (the median by which the solid metals' calculated surface energies exceed their liquids' measured surface tensions), and were 0.76 J/m² too high on average, most of all on nitrides, SiC and diamond, and their differences were worse than predicting none (1.04 against 0.54 J/m²). The dipole is unchecked. Where two metals' barriers were calculated to differ by 0.65 eV or more, the measured difference was typically a third of that, so a ranking of metals is the calculation's, and may not hold in real contacts. The 25 electron barriers that were calculated at 0.6 eV or less, with 1.5 eV or more for holes, were 0.5 eV too low on average. About a fifth of the library was added after this comparison: most of its magnets, ordered alloys and semimetals, every crystal of over 24 atoms, and those with Pr, Nd or a noble gas. Eleven electron barriers with those metals, seven of them Cr's, were then 0.77 eV off, or 0.43 without Cr on BN, which was 2.2 eV too low. Three more were stopped unfinished.", "properties": {"electron barrier": {"bar": "missed, with an error in a change of substrate of 0.63 eV, against a bar of 0.40 and 1.31 for predicting no change", "least_change_taken_as_resolved": "0.65 eV"}, "hole barrier": {"bar": "missed, with an error in a change of substrate of 0.80 eV, against a bar of 0.40 and 1.71 for predicting no change", "least_change_taken_as_resolved": "0.8 eV"}}, "failed": {"a barrier's change between two metals on one substrate": "an error of 0.44 eV, against a bar of 0.40 and 0.38 for predicting no change", "work of separation": "an error in a change of 1.04 J/m², against a bar of 0.45 and 0.54 for predicting no change"}}, "warnings": ["Spin–orbit coupling may close or invert HgCdTe₂'s gap, which these edges don't allow for, so they may be out by a few tenths of an eV.", "Under this face, HgCdTe₂'s ordered cell has planes with unlike shares of Hg and Cd, where a random alloy's are alike. So its bare levels and the values belong to this ordering and ending, and needn't be the alloy's.", "HgCdTe₂ is a small ordered cell, which stands for a crystal whose mixed atoms are usually disordered. Its gap and band edges may differ from a random one's by a few tenths of an eV.", "Nothing tests how far the two crystals would react in time, or whether this interface could be grown. Other faces, endings or oxygen contents can give very different values."], "caution": "Some of these results are doubtful; see the notes after them.", "substrate": {"formula": "HgCdTe2", "space_group": "P-4m2", "lattice_lengths_A": [4.609, 4.609, 6.555], "face": "(001)", "cells_in_the_ending": 2, "outer_planes_before_relaxing": "Hg, Te₂ at 1.6 Å", "on_the_relaxed_bare_face": "each element's outermost atom lies at a depth of 0.0 Å for Hg, 0.1 Å for Te and 1.8 Å for Cd", "hse06_gap_eV": 0.43, "r2scan_rvv10_gap_without_spin_orbit_coupling_eV": 0.29, "spin_orbit_coupling_included": true, "bare_ionisation_energy_eV": 5.08, "bare_electron_affinity_eV": 4.64}, "film": {"formula": "TaNi2", "space_group": "I4/mmm", "lattice_lengths_A": [3.135, 3.135, 7.807], "face": "(112)", "cells_in_the_ending": 1, "outer_planes_before_relaxing": "Ni, Ta at 0.6 Å, Ni at 1.3 Å, Ni at 1.9 Å", "on_the_relaxed_bare_face": "each element's outermost atom lies at a depth of 0.0 Å for Ni and 0.5 Å for Ta", "note": "The lattice lengths are the unstrained crystal's, and the bare levels the strained film's.", "bare_work_function_eV": 3.95}, "fit": "2 cells of TaNi₂(112) on 2 of HgCdTe₂(001), with [1-31] along [110], in 42.5 Å² and 68 atoms; the film is strained by +4.0% and +2.7% in the plane and −1.8% along its normal", "values": {"electron_barrier_eV": -0.39, "hole_barrier_eV": 0.82, "work_of_separation_J_per_m2": 1.98, "shortest_distance_across_A": 2.55, "interface_dipole_eV": -0.31}, "standard_errors": {"electron_barrier_eV": 0.39, "hole_barrier_eV": 0.39, "interface_dipole_eV": 0.39}, "definitions": {"electron_barrier_eV": "The substrate's conduction edge less the Fermi level.", "hole_barrier_eV": "The Fermi level less the substrate's valence edge.", "work_of_separation_J_per_m2": "The energy to part the interface into two relaxed slabs, with the film still strained.", "shortest_distance_across_A": "The shortest distance between an atom of the substrate and one of the film.", "interface_dipole_eV": "How far joining raises the film's levels against the substrate's, from where a common vacuum level puts them.", "standard_errors": "Rough allowances for tied endings, a field in a slab, charge in r²SCAN's bands or a semimetal's gap on the k-mesh. They aren't statistical, and leave out the method's own error."}, "search": ["the learned potential PET-MAD, with D3's dispersion, relaxed 48 placings of 3 pairs of endings, and has a work of separation of 2.15 J/m² for this one", "HgCdTe₂(001) is made neutral by a partly filled outer plane, and ends, before relaxing and in 2 cells of its face, in Hg, Te₂ at 1.6 Å", "TaNi₂ ends, before relaxing and in one cell of its face, in Ni, Ta at 0.6 Å, Ni at 1.3 Å, Ni at 1.9 Å", "HgCdTe₂'s indices are on its ordered cell's axes, and its (001) is the (100) face of its parent zincblende"], "other_endings": ["in the same DFT with TaNi₂ ending in Ni, Ni at 0.6 Å, Ta at 1.3 Å, Ni at 1.9 Å, which ranks 0.10 J/m² behind: electron barrier −0.09 eV, hole barrier 0.52 eV, dipole −0.13 eV and work of separation 2.12 J/m², with a bare work function of 4.43 eV for TaNi₂ and Ni–Hg nearest across (its joined cell's furthest atom, of Hg, moved 1.77 Å; less sure, for charge in r²SCAN's own bands, a negative barrier, a rearranged joined cell and a rearranged bare slab)", "in the same DFT with TaNi₂ ending in Ta, Ni at 0.6 Å, Ni at 1.3 Å, Ta at 1.9 Å, which ranks 0.21 J/m² behind: electron barrier −0.03 eV, hole barrier 0.46 eV, dipole −1.01 eV and work of separation 2.01 J/m², with a bare work function of 3.60 eV for TaNi₂ and Ni–Te nearest across (its joined cell's furthest atom, of Te, moved 2.34 Å; less sure, for charge in r²SCAN's own bands, a negative barrier, a rearranged joined cell and a rearranged bare slab)"], "bonding": "shortest distance across 2.55 Å (Ni–Hg, the film's atom first); contacts within 1.17 times their covalent radii and 0.7 Å of both atoms' shortest: Ni–Hg 7.1 per nm² at 2.55–2.87 Å, Ni–Cd 7.1 per nm² at 2.62–2.78 Å, Ni–Te 9.4 per nm² at 2.86–3.01 Å, Ta–Te 7.1 per nm² at 2.90–3.13 Å, Ta–Hg 2.4 per nm² at 2.91 Å, Ta–Cd 4.7 per nm² at 3.05–3.27 Å", "structure": {"cell_A": [[4.609, 4.609, 0.0], [-4.609, 4.609, 0.0], [0.0, 0.0, 48.0]], "symbols": "Hg Te Te Cd Cd Te Te Hg Hg Te Te Cd Cd Te Te Hg Hg Te Te Cd Cd Te Te Hg Hg Te Te Cd Cd Te Te Hg Ni Ta Ni Ni Ta Ni Ni Ta Ni Ni Ta Ni Ni Ta Ni Ni Ta Ni Ni Ta Ni Ni Ta Ni Ni Ta Ni Ni Ta Ni Ni Ta Ni Ni Ta Ni", "substrate_atoms": 32, "positions_from_the_learned_potential_A": [[0.0, 0.0, 6.71], [0.0, 6.58, 6.82], [-0.0, 2.63, 6.83], [-2.3, 6.91, 8.52], [2.3, 6.9, 8.52], [2.32, 4.6, 10.16], [-2.32, 4.6, 10.16], [0.0, 0.0, 11.8], [0.0, 4.61, 11.8], [-0.0, 6.91, 13.45], [0.0, 2.3, 13.45], [-2.3, 6.91, 15.08], [2.3, 6.91, 15.08], [2.3, 4.61, 16.71], [-2.3, 4.61, 16.71], [0.0, 0.0, 18.36], [0.0, 4.61, 18.36], [-0.0, 6.91, 20.01], [0.0, 2.3, 20.01], [-2.3, 6.91, 21.64], [2.3, 6.91, 21.64], [2.3, 4.61, 23.27], [-2.3, 4.61, 23.27], [0.0, 0.0, 24.91], [0.0, 4.61, 24.91], [-0.24, 6.91, 26.59], [0.39, 2.33, 26.59], [-0.44, 6.82, 29.48], [2.37, 6.73, 27.26], [2.58, 4.72, 29.58], [-2.46, 4.68, 29.18], [-0.29, 2.65, 29.56], [0.35, 4.69, 41.29], [1.62, 6.99, 40.79], [2.7, 4.69, 40.23], [-0.66, 2.38, 39.75], [0.44, 4.69, 38.98], [1.63, 6.99, 38.41], [-1.84, 4.69, 37.71], [-0.68, 2.38, 37.12], [-4.15, 4.69, 36.46], [1.67, 7.0, 35.88], [-1.82, 4.69, 35.19], [-0.63, 2.38, 34.66], [0.46, 4.69, 33.91], [1.68, 7.01, 33.36], [2.76, 4.69, 32.67], [-0.57, 2.43, 32.2], [-4.19, 4.68, 31.41], [1.76, 7.12, 30.88], [-4.25, 4.69, 41.29], [1.62, 2.38, 40.79], [-1.91, 4.69, 40.23], [-0.66, 6.99, 39.75], [-4.17, 4.69, 38.98], [1.63, 2.38, 38.41], [2.77, 4.69, 37.71], [-0.68, 6.99, 37.12], [0.46, 4.69, 36.46], [1.67, 2.38, 35.89], [2.79, 4.69, 35.2], [-0.63, 7.0, 34.66], [-4.14, 4.68, 33.87], [1.68, 2.37, 33.37], [-1.87, 4.7, 32.6], [-0.56, 6.96, 32.17], [0.49, 4.71, 31.5], [1.81, 2.22, 30.94]], "relaxed_positions_A": [[0.0, 0.0, 6.71], [0.0, 6.58, 6.82], [-0.0, 2.63, 6.83], [-2.3, 6.91, 8.52], [2.3, 6.9, 8.52], [2.32, 4.6, 10.16], [-2.32, 4.6, 10.16], [0.0, 0.0, 11.8], [0.0, 4.61, 11.8], [0.0, 6.91, 13.45], [0.0, 2.3, 13.45], [-2.3, 6.91, 15.08], [2.3, 6.91, 15.08], [2.3, 4.61, 16.71], [-2.3, 4.61, 16.71], [0.0, 0.0, 18.36], [0.0, 4.61, 18.36], [0.0, 6.91, 20.01], [0.0, 2.3, 20.01], [-2.3, 6.91, 21.64], [2.3, 6.91, 21.64], [2.3, 4.61, 23.27], [-2.3, 4.61, 23.27], [0.0, 0.0, 24.91], [0.0, 4.61, 24.91], [-0.29, 6.92, 26.56], [0.39, 2.33, 26.56], [-0.47, 6.79, 29.51], [2.35, 6.63, 27.15], [2.57, 4.75, 29.49], [-2.49, 4.65, 29.08], [-0.34, 2.7, 29.6], [0.4, 4.71, 41.3], [1.67, 7.01, 40.8], [2.74, 4.71, 40.25], [-0.61, 2.4, 39.76], [0.48, 4.7, 38.99], [1.67, 7.01, 38.42], [-1.8, 4.71, 37.72], [-0.64, 2.4, 37.13], [-4.1, 4.7, 36.48], [1.69, 7.01, 35.9], [-1.8, 4.7, 35.22], [-0.62, 2.37, 34.67], [0.47, 4.69, 33.94], [1.68, 7.03, 33.39], [2.77, 4.71, 32.69], [-0.57, 2.43, 32.25], [-4.19, 4.68, 31.42], [1.73, 7.09, 30.91], [-4.21, 4.71, 41.3], [1.67, 2.4, 40.8], [-1.87, 4.71, 40.25], [-0.61, 7.01, 39.76], [-4.13, 4.7, 38.99], [1.67, 2.4, 38.42], [2.81, 4.71, 37.72], [-0.64, 7.01, 37.13], [0.51, 4.7, 36.48], [1.69, 2.4, 35.9], [2.81, 4.71, 35.23], [-0.62, 7.03, 34.66], [-4.14, 4.71, 33.88], [1.69, 2.38, 33.4], [-1.86, 4.7, 32.63], [-0.57, 6.97, 32.19], [0.48, 4.72, 31.54], [1.77, 2.24, 30.95]], "largest_force_eV_per_A": 0.024}, "notes_on_the_results": {"known_limit": "Against measurements of liquid metals on crystals with a gap, this method's works of separation did worse than predicting no change. They are those of ideal, clean faces, and can be many times the measured ones, above all on diamond, SiC and nitrides. ", "warnings": ["HgCdTe₂'s bare levels, and so the dipole, are those of its partly filled plane, and may be far from a real surface's. So may the line-up, where the crystals hardly bond.", "The Fermi level has reached r²SCAN's own conduction band, whose carriers hold it back, so the barriers are less sure. The edges are read just behind the relaxed atoms.", "A negative barrier's size isn't reliable, since the edges were corrected after the charge had settled, and the k-mesh misses the band's extremum. It means that there is little or no barrier, and that the other is about the gap.", "The joined cell has rearranged, moving an atom of Hg in HgCdTe₂ by 2.7 Å, and another search could end elsewhere.", "Alone, the slab of HgCdTe₂ has rearranged, moving an atom of Hg by 1.5 Å. Its bare levels are that slab's, and the work is measured against it."]}, "run_times": ["structure search with the learned potential PET-MAD and D3 (68 atoms): 259 s on 16 vCPUs (AMD EPYC).", "r²SCAN+rVV10 potentials and edges of a bulk crystal in our DFT code (4 atoms): 4 s on 16 vCPUs (AMD EPYC).", "HSE06 band edges of a bulk crystal in our DFT code (4 atoms): 8 s on 16 vCPUs (AMD EPYC).", "r²SCAN+rVV10 relaxation of a slab in our DFT code, 7 runs (32 to 68 atoms): 45 to 612 s each on 16 vCPUs (AMD EPYC, Intel Xeon).", "r²SCAN+rVV10 single point of a slab in our DFT code, 7 runs (32 to 68 atoms): 52 to 552 s each on 16 vCPUs (AMD EPYC, Intel Xeon)."]}